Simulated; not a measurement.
{"reaction": "Ru(MeCp)2 + CH3 → Ru(cyclo[C(CH2)CHCHCHCH])(MeCp) + CH4", "what": "Abstraction in the gas: CH3 takes H from C.", "abbreviations": {"MeCp": "methylcyclopentadienyl, C6H7"}, "about": "One reaction of two uncharged molecules in the gas. The first is a precursor for atomic layer or chemical vapour deposition, a fragment of one or the product of its earlier exchanges, and the other a co-reactant, etchant, by-product or radical that it may meet. Such reactions run where doses overlap, and are only analogues of those on a surface. The reaction was listed by rule, so the same pair may react faster in another way, and its molecules may never have been made. Each is taken as a monomer, though some, such as BH3 and many of Al's, dimerise. Formulas show which atoms are joined, and no multiple bonds.", "method": {"program": "PySCF 2.15.1, in Gaussian basis sets with density fitting. Elements beyond Kr have scalar-relativistic core potentials, and lighter ones no relativity.", "search": "The learned potential OrbMol-v2 searched each molecule's shapes, conformers and spins. It sought the path from random guesses with the bonds half made, and by drawing the free molecules together, and followed each saddle down on both sides. Isomers of one complex are taken to interconvert freely.", "structures": "The lowest few forms of each molecule and the lowest path's saddles were relaxed in ωB97X-D3(BJ), in def2-TZVP with def2-SVP on C and H. So were that path's intermediates, and the reactants' complex and the deepest one where the potential binds them by over 34 kJ/mol, in one whole spin. That functional also gave the harmonic vibrations (by finite differences), the dipoles, the Mayer bond orders and the Hirshfeld charges, whose free atoms are spherical, spin-restricted Hartree–Fock ones.", "energies": "Single points on those structures in def2-TZVPD, with no counterpoise correction. ωB97M-V is the main method, and each molecule has the spin that is lowest in it. Open shells are unrestricted, and so is a singlet saddle, pair's complex or molecule with a partly filled d shell, where ωB97X-D3(BJ) finds that lower. Those states were tested for stability only in that functional, from which the others start. The d⁰ molecules of Cr, Ru and Os were tested too, unless a doubt says otherwise, but are taken as open shells only where all four functionals prefer that by 8 kJ/mol or more, since exact exchange favours it. Other singlet molecules are restricted and untested. r²SCAN has no exact exchange, and usually puts barriers too low. Spin–orbit coupling is left out, but for the levels of free O, OH and halogen atoms, which are from separate first-order PBE0 runs in our DFT code.", "thermal_terms": "Ideal gases at 1 bar, of rigid rotors with unscaled harmonic vibrations, each in one conformer. The entropy of modes under about 100 cm⁻¹ is damped by Grimme's formula. All the methods share these terms.", "rates": "Transition-state theory from the free reactants over each saddle, with Eckart's tunnelling. That is in series with their meeting, as hard spheres 5 Å across, and with the products' parting, by detailed balance with such a meeting (or for a single product, with its falling apart at kT/h). They're forward rates, in the limit of high pressure, with any complex in a steady state. An error of 10 kJ/mol changes one eightfold at 300 °C. The shared entropies' error can be tenfold too, and isn't in the spread."}, "known_errors": ["Against measurements on small molecules, ωB97M-V missed three of our five marks. Its reaction enthalpies are off by 7 kJ/mol on average (8%) in 27 cases with no transition metal, which passed, and by 20 (24%) in 14 with one, which missed. Its 16 rates of abstraction are off threefold on average, which passed. Its 12 other rates are off twentyfold, and their changes between like cases by 106%, which missed. The worst are its only two of transition metals: Ti(NMe2)4 with NH3 is ten million times too slow, for no known reason, and Fe(CO)4 with H2, which changes spin, 20,000 times too fast. Its 20 activation energies are off by 7 kJ/mol (42%), which missed. In that order CCSD(T), which lacks that Ti case, is off by 6%, 16%, elevenfold, eightfold and 21%. Four more cases have no calculated rate. Nearly all the rates are of silanes and germanes, and none is of Mo, W, Ru, Rh or Ir, nor of an exchange between centres, a silylation, an addition to an oxo or a transfer of O.", "In 47 random cases with a rate, most of them small, a separate search from other random starts gave one over ten times higher in 1 (2%), by 300,000 times, and over ten times lower in 2.", "DFT refines only the potential's lowest saddle for a stage, unless that fails. "], "molecules": {"Ru(MeCp)2": {"spin": "singlet", "reacting_bonds": ["C–H 1.10 Å, order 0.96"], "charges_e": ["Ru +0.30", "C -0.11"], "dipole_D": 0.61, "symmetry_number": 2}, "CH3": {"spin": "doublet", "dipole_D": 0.0, "symmetry_number": 6}, "Ru(cyclo[C(CH2)CHCHCHCH])(MeCp)": {"spin": "doublet", "charges_e": ["Ru +0.30"], "dipole_D": 0.42, "symmetry_number": 1}, "CH4": {"spin": "singlet", "reacting_bonds": ["C–H 1.10 Å, order 1.00"], "dipole_D": 0.0, "symmetry_number": 12}}, "reaction_enthalpy_at_298_K_kJ_mol": {"ωB97M-V": -48.6, "PW6B95-D3(BJ)": -57.4, "PBE0-D3(BJ)": -52.2, "r²SCAN-D4": -55.4, "range": "8.8 kJ/mol, 16% of their mean size", "signs": "agree"}, "of_which_zero_point_kJ_mol": 3.2, "reaction_entropy_at_298_K_J_mol_K": -0.7, "ωB97M-V_reaction_free_energy_at_1_bar_kJ_mol": {"100 °C": -48.2, "200 °C": -48.0, "300 °C": -47.7, "400 °C": -47.4}, "paths": [{"whole_spin": "doublet", "tries": 224, "path": "The lowest found. A lower one may exist.", "stages": [{"saddle_between": "the reactants' complex and the products' complex, by descents on the potential, whose saddle is like this one", "imaginary_mode_cm-1": "1730i", "enthalpy_over_the_free_reactants_at_298_K_kJ_mol": {"ωB97M-V": 43.3, "PW6B95-D3(BJ)": 31.0, "PBE0-D3(BJ)": 26.0, "r²SCAN-D4": 23.7, "range": "19.6 kJ/mol, 63% of their mean size", "signs": "agree"}, "of_which_zero_point_kJ_mol": -3.4, "entropy_at_298_K_J_mol_K": -121.4, "parting": ["C–H 1.29 Å, order 0.56"], "forming": ["C–H 1.41 Å, order 0.49"], "charge_on_the_first_reactants_atoms_e": 0.02, "spin_on_them": 0.47, "structure_Å": "Ru 0.00 0.00 0.00; C -3.01 1.27 -0.37; H -3.33 0.46 -1.04; H -3.32 1.01 0.66; H -3.55 2.19 -0.66; C -1.53 1.47 -0.45; C -0.68 1.96 0.60; H -1.01 2.22 1.61; C 0.66 2.06 0.10; H 1.52 2.41 0.66; C 0.64 1.64 -1.26; H 1.50 1.61 -1.93; C -0.70 1.27 -1.60; H -1.04 0.92 -2.57; C -2.35 -2.20 0.61; H -2.48 -3.43 0.99; H -2.86 -2.17 -0.37; H -2.91 -1.63 1.37; C -0.91 -1.89 0.55; C -0.04 -2.09 -0.57; H -0.35 -2.45 -1.55; C 1.29 -1.73 -0.19; H 2.18 -1.78 -0.82; C 1.26 -1.32 1.18; H 2.11 -0.99 1.78; C -0.10 -1.41 1.64; H -0.46 -1.18 2.64; C -2.54 -4.78 1.42; H -1.51 -4.98 1.74; H -2.85 -5.34 0.53; H -3.28 -4.78 2.23"}], "lowest_complexes_found": [{"what": "the reactants' complex", "enthalpy_over_the_free_reactants_at_298_K_kJ_mol": {"ωB97M-V": -0.8, "PW6B95-D3(BJ)": -0.8, "PBE0-D3(BJ)": -1.2, "r²SCAN-D4": 0.6, "range": "1.8 kJ/mol, of values near zero", "signs": "too near zero to tell"}, "entropy_at_298_K_J_mol_K": -84.3, "parting": ["C–H 1.10 Å, order 0.95"], "forming": ["C–H 3.65 Å, order 0.00"], "charge_on_the_first_reactants_atoms_e": 0.0, "spin_on_them": 0.02}]}], "rates": {"°C": [100, 200, 300, 400], "log10_rate_constant_cm3_per_molecule_and_s": {"ωB97M-V": [-18.0, -17.0, -16.3, -15.8], "PW6B95-D3(BJ)": [-16.3, -15.7, -15.2, -14.8], "PBE0-D3(BJ)": [-15.7, -15.2, -14.8, -14.5], "r²SCAN-D4": [-15.4, -14.9, -14.6, -14.3], "range": [2.6, 2.1, 1.7, 1.5]}, "ωB97M-V_log10_chance_per_collision": [-8.7, -7.9, -7.2, -6.7], "ωB97M-V_limited_at_300_°C_by": "a saddle", "ωB97M-V_tunnelling_factor_at_the_highest_saddle": [9.5, 3.7, 2.4, 1.9]}, "run_times": ["search over shapes, conformers and spins, with the learned potential OrbMol-v2, 2 runs (26 to 27 atoms): 186 to 239 s each on 16 vCPUs (AMD EPYC).", "ωB97X-D3(BJ) relaxations and vibrations, and single points in four functionals, in PySCF, 2 runs (26 to 27 atoms): 5,240 to 9,373 s each on 8 vCPUs (Intel Xeon).", "search over shapes, conformers and spins, with the learned potential OrbMol-v2, 2 runs (4 to 5 atoms): 9 to 13 s each on 4 vCPUs (AMD EPYC, Intel Xeon).", "ωB97X-D3(BJ) relaxations and vibrations, and single points in four functionals, in PySCF, 2 runs (4 to 5 atoms): 15 to 17 s each on 4 vCPUs (AMD EPYC).", "search for a reaction's path, with the learned potential OrbMol-v2, 2 runs (31 atoms): 1,293 to 1,748 s each on 16 vCPUs (AMD EPYC).", "ωB97X-D3(BJ) saddle search and vibrations, and single points in four functionals, in PySCF (31 atoms): 3,376 s on 16 vCPUs (AMD EPYC).", "ωB97X-D3(BJ) relaxation of a complex, its vibrations, and single points in four functionals, in PySCF (31 atoms): 6,162 s on 16 vCPUs (AMD EPYC)."]}